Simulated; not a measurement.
{"material": "P2₁/c La₂SiO₅(10-1) on P-3m1 HfS₂(0001)", "family": "junctions of semiconductors and insulators", "design": {"substrate": "HfS2", "film": "La2SiO5", "fit": 1}, "method": "One abrupt interface between two stoichiometric slabs in vacuum, at 0 K, with the film strained to the substrate. Indices are on the axes of each space group's standard setting. Each crystal was relaxed beforehand in r²SCAN+rVV10 in VASP. The learned potential PET-MAD ranked its faces and endings, and with D3 chose the arrangement, and but for magnetic metals and some other magnets set the film's thinning and inner displacements and each slab's far face, which DFT holds as they are. r²SCAN+rVV10 in our DFT code (PAW, 480 eV, dipole correction) relaxed up to 6 Å on each side of the interface, and the same atoms of each slab alone, for up to three pairs of endings. The values are those of the pair with the highest work of separation less the cost of its two cuts, which is the potential's less what the bare slabs gain in DFT. Band edges are those of the unstrained bulk crystals in HSE06, plus any spin–orbit shift from r²SCAN in VASP, lined up by the atoms' potentials in each slab's middle, and followed to the interface along any field there.", "check_against_measurements": {"summary": "The valence offsets were compared with published measurements on 103 pairs, whatever face was measured, and the conduction offsets on 40, many of them derived from measured gaps. They were 0.91 and 0.93 eV off (root mean square). Half of the valence offsets were within 0.38 eV, but 19 missed by over 1 eV, and the worst by 3.9 eV. Sorted afterwards, those with a face that is said to be made neutral by a partly filled plane, or with a warning of a field, did no better than predicting no change, and those with a gap of over 6 eV were about 1.2 eV off. The work and the dipole are unchecked. About a fifth of the library was added after this comparison: most of its magnets, ordered alloys and semimetals, every crystal of over 24 atoms, and those with Pr, Nd or a noble gas.", "properties": {"valence offset": {"bar": "missed, with a mean error in a change of 0.92 eV, against a bar of 0.35 and 1.76 for predicting no change", "least_change_taken_as_resolved": "0.95 eV"}, "conduction offset": {"bar": "missed, with a mean error in a change of 0.70 eV, against a bar of 0.35 and 1.42 for predicting no change", "least_change_taken_as_resolved": "0.95 eV"}}}, "warnings": ["Only those faces of La₂SiO₅ that have small cells were tried, so it may have one of lower energy.", "Nothing tests whether the two crystals would react, or whether this interface could be grown. Other faces, endings or oxygen contents can give very different values."], "substrate": {"formula": "HfS2", "space_group": "P-3m1", "lattice_lengths_A": [3.63, 3.63, 5.885], "face": "(0001)", "cells_in_the_ending": 1, "outer_planes_before_relaxing": "S, Hf at 1.4 Å, S at 2.9 Å", "hse06_gap_eV": 1.85, "r2scan_rvv10_gap_without_spin_orbit_coupling_eV": 1.33, "spin_orbit_coupling_included": true, "bare_ionisation_energy_eV": 6.81, "bare_electron_affinity_eV": 4.96}, "film": {"formula": "La2SiO5", "space_group": "P2_1/c", "lattice_lengths_A": [9.279, 7.502, 7.012], "face": "(10-1)", "cells_in_the_ending": 1, "outer_planes_before_relaxing": "O₂, O₃ at 0.4 Å, La₂Si at 1.0 Å, La₂Si at 1.3 Å", "note": "The lattice lengths are the unstrained crystal's, and the bare levels the strained film's.", "hse06_gap_eV": 6.24, "r2scan_rvv10_gap_without_spin_orbit_coupling_eV": 5.07, "spin_orbit_coupling_included": true, "bare_ionisation_energy_eV": 7.1, "bare_electron_affinity_eV": 0.86}, "fit": "2 cells of La₂SiO₅(10-1) on 12 of HfS₂(0001), with [010] along [11-20], in 136.9 Å² and 336 atoms; the film is strained by −2.6% and −3.2% in the plane and +2.5% along its normal", "values": {"valence_offset_eV": -0.16, "conduction_offset_eV": 4.24, "work_of_separation_J_per_m2": 0.34, "shortest_distance_across_A": 2.92, "interface_dipole_eV": 0.14, "alignment": "straddling (type I), with the lower conduction edge in HfS₂ and the higher valence edge in HfS₂"}, "standard_errors": {}, "definitions": {"valence_offset_eV": "The film's valence edge less the substrate's.", "conduction_offset_eV": "The film's conduction edge less the substrate's.", "work_of_separation_J_per_m2": "The energy to part the interface into two relaxed slabs, with the film still strained.", "shortest_distance_across_A": "The shortest distance between an atom of the substrate and one of the film.", "interface_dipole_eV": "How far joining raises the film's levels against the substrate's, from where a common vacuum level puts them."}, "search": ["the learned potential PET-MAD, with D3's dispersion, relaxed 32 placings, and has a work of separation of 0.55 J/m² for this one", "HfS₂ ends, before relaxing and in one cell of its face, in S, Hf at 1.4 Å, S at 2.9 Å", "La₂SiO₅ ends, before relaxing and in one cell of its face, in O₂, O₃ at 0.4 Å, La₂Si at 1.0 Å, La₂Si at 1.3 Å"], "other_endings": [], "bonding": "shortest distance across 2.92 Å (O–S, the film's atom first); contacts within 1.17 times their covalent radii and 0.7 Å of both atoms' shortest: La–S 1.5 per nm² at 3.23–3.37 Å", "structure": {"cell_A": [[-7.26, 0.0, 0.0], [0.0, -18.861, 0.0], [0.0, 0.0, 56.0]], "symbols": "S Hf S S Hf S S Hf S S Hf S S Hf S S Hf S S Hf S S Hf S S Hf S S Hf S S Hf S S Hf S S Hf S S Hf S S Hf S S Hf S S Hf S S Hf S S Hf S S Hf S S Hf S S Hf S S Hf S S Hf S S Hf S S Hf S S Hf S S Hf S S Hf S S Hf S S Hf S S Hf S S Hf S S Hf S S Hf S S Hf S S Hf S S Hf S S Hf S S Hf S S Hf S S Hf S S Hf S S Hf S S Hf S S Hf S S Hf S S Hf S O O O O O La La Si Si La La O O O O O O O O O O La La Si Si La La O O O O O O O O O O La La Si Si La La O O O O O O O O O O La La Si Si La La O O O O O O O O O O La La Si Si La La O O O O O O O O O O La La Si Si La La O O O O O O O O O O La La Si Si La La O O O O O O O O O O La La Si Si La La O O O O O O O O O O La La Si Si La La O O O O O O O O O O La La Si Si La La O O O O O O O O O O La La Si Si La La O O O O O O O O O O La La Si Si La La O O O O O", "substrate_atoms": 144, "positions_from_the_learned_potential_A": [[-3.63, -14.68, 7.37], [-5.45, -15.73, 8.81], [-5.45, -13.63, 10.24], [-3.63, -14.67, 13.25], [-5.44, -15.72, 14.69], [-5.44, -13.62, 16.13], [-3.63, -14.67, 19.14], [-5.44, -15.72, 20.57], [-5.44, -13.62, 22.01], [-3.63, -14.66, 25.07], [-5.47, -15.7, 26.47], [-5.48, -13.6, 27.95], [-0.0, -14.68, 7.37], [-1.82, -15.73, 8.81], [-1.82, -13.63, 10.24], [0.0, -14.67, 13.25], [-1.81, -15.72, 14.69], [-1.81, -13.62, 16.13], [0.0, -14.67, 19.14], [-1.81, -15.72, 20.57], [-1.81, -13.62, 22.01], [-0.03, -14.67, 25.05], [-1.82, -15.73, 26.5], [-1.83, -13.58, 27.96], [-1.82, -11.53, 7.37], [-3.64, -12.59, 8.81], [-3.63, -10.49, 10.24], [-1.81, -11.53, 13.25], [-3.63, -12.57, 14.69], [-3.63, -10.48, 16.13], [-1.81, -11.53, 19.14], [-3.63, -12.57, 20.57], [-3.63, -10.48, 22.01], [-1.85, -11.58, 24.99], [-3.66, -12.55, 26.47], [-3.63, -10.4, 27.81], [-3.63, -8.39, 7.37], [-5.45, -9.44, 8.81], [-5.45, -7.34, 10.24], [-3.63, -8.38, 13.25], [-5.44, -9.43, 14.69], [-5.44, -7.33, 16.13], [-3.63, -8.38, 19.14], [-5.44, -9.43, 20.57], [-5.44, -7.33, 22.01], [-3.68, -8.39, 24.9], [-5.47, -9.42, 26.38], [-5.45, -7.35, 27.84], [-5.45, -11.53, 7.37], [-0.01, -12.59, 8.81], [-0.0, -10.49, 10.24], [-5.44, -11.53, 13.25], [0.0, -12.57, 14.69], [0.0, -10.48, 16.13], [-5.44, -11.53, 19.14], [0.0, -12.57, 20.57], [0.0, -10.48, 22.01], [-5.47, -11.56, 25.01], [-0.02, -12.56, 26.45], [-0.05, -10.44, 27.82], [-0.0, -8.39, 7.37], [-1.82, -9.44, 8.81], [-1.82, -7.34, 10.24], [0.0, -8.38, 13.25], [-1.81, -9.43, 14.69], [-1.81, -7.33, 16.13], [0.0, -8.38, 19.14], [-1.81, -9.43, 20.57], [-1.81, -7.33, 22.01], [-7.26, -8.35, 24.93], [-1.84, -9.41, 26.3], [-1.86, -7.37, 27.78], [-1.82, -5.25, 7.37], [-3.64, -6.3, 8.81], [-3.63, -4.2, 10.24], [-1.81, -5.24, 13.25], [-3.63, -6.29, 14.69], [-3.63, -4.19, 16.13], [-1.81, -5.24, 19.14], [-3.63, -6.29, 20.57], [-3.63, -4.19, 22.01], [-1.81, -5.22, 24.98], [-3.65, -6.32, 26.34], [-3.63, -4.25, 27.84], [-3.63, -2.1, 7.37], [-5.45, -3.16, 8.81], [-5.45, -1.06, 10.24], [-3.63, -2.1, 13.25], [-5.44, -3.14, 14.69], [-5.44, -1.05, 16.13], [-3.63, -2.1, 19.14], [-5.44, -3.14, 20.57], [-5.44, -1.05, 22.01], [-3.64, -2.09, 25.05], [-5.46, -3.13, 26.46], [-5.46, -1.03, 27.89], [-5.45, -5.25, 7.37], [-0.01, -6.3, 8.81], [-0.0, -4.2, 10.24], [-5.44, -5.24, 13.25], [0.0, -6.29, 14.69], [0.0, -4.19, 16.13], [-5.44, -5.24, 19.14], [0.0, -6.29, 20.57], [0.0, -4.19, 22.01], [-5.49, -5.2, 25.0], [-0.02, -6.31, 26.43], [-0.02, -4.2, 27.94], [-0.0, -2.1, 7.37], [-1.82, -3.16, 8.81], [-1.82, -1.06, 10.24], [0.0, -2.1, 13.25], [-1.81, -3.14, 14.69], [-1.81, -1.05, 16.13], [0.0, -2.1, 19.14], [-1.81, -3.14, 20.57], [-1.81, -1.05, 22.01], [-0.01, -2.09, 25.04], [-1.82, -3.16, 26.43], [-1.82, -1.05, 27.88], [-1.82, -17.82, 7.37], [-3.64, -0.01, 8.81], [-3.63, -16.77, 10.24], [-1.81, -17.81, 13.25], [-3.63, -0.0, 14.69], [-3.63, -16.77, 16.13], [-1.81, -17.81, 19.14], [-3.63, -0.0, 20.57], [-3.63, -16.77, 22.01], [-1.84, -17.79, 25.05], [-3.66, -18.84, 26.47], [-3.65, -16.76, 27.95], [-5.45, -17.82, 7.37], [-0.01, -0.01, 8.81], [-0.0, -16.77, 10.24], [-5.44, -17.81, 13.25], [0.0, 0.0, 14.69], [0.0, -16.77, 16.13], [-5.44, -17.81, 19.14], [0.0, 0.0, 20.57], [0.0, -16.77, 22.01], [-5.44, -17.79, 25.02], [-7.25, -18.83, 26.45], [-7.26, -16.75, 27.9], [-4.99, -18.63, 48.63], [-0.98, -3.13, 48.39], [-7.16, -15.07, 48.3], [-2.51, -0.98, 48.01], [-3.52, -14.99, 48.02], [-7.08, -1.09, 47.77], [-5.32, -16.39, 47.7], [-3.88, -0.28, 47.54], [-0.14, -4.22, 47.54], [-1.75, -16.31, 47.25], [-3.21, -3.38, 47.27], [-7.2, -17.78, 46.93], [-6.06, -3.52, 46.99], [-3.53, -17.81, 46.65], [-4.73, -1.34, 46.62], [-1.22, -4.63, 46.34], [-0.29, -1.3, 45.44], [-4.1, -4.61, 45.16], [-5.38, -16.37, 45.14], [-2.68, -2.48, 44.89], [-1.71, -16.48, 44.88], [-5.45, -2.55, 44.59], [-7.13, -17.88, 44.47], [-1.37, -1.78, 44.3], [-4.99, -15.06, 44.26], [-3.52, -17.84, 44.1], [-1.85, -4.86, 43.99], [-5.35, -0.35, 43.66], [-6.28, -4.9, 43.66], [-1.72, -0.45, 43.44], [-0.51, -2.81, 43.37], [-3.93, -15.59, 43.14], [-4.89, -2.69, 42.17], [-1.05, -15.48, 41.94], [-7.1, -17.84, 41.87], [-2.56, -3.97, 41.66], [-3.48, -17.94, 41.64], [-6.98, -3.97, 41.3], [-5.32, -0.45, 41.2], [-3.83, -3.21, 41.04], [-0.2, -16.5, 41.0], [-1.69, -0.41, 40.84], [-3.35, -15.74, 40.75], [-7.11, -1.78, 40.4], [-6.2, -15.75, 40.39], [-3.47, -1.88, 40.17], [-4.68, -4.24, 40.11], [-1.26, -17.02, 39.87], [-0.3, -4.12, 38.91], [-4.15, -16.91, 38.68], [-5.35, -0.4, 38.6], [-2.63, -5.4, 38.39], [-1.71, -0.5, 38.38], [-5.47, -5.4, 38.03], [-7.13, -1.88, 37.94], [-1.36, -4.64, 37.78], [-4.99, -17.93, 37.74], [-3.5, -1.84, 37.58], [-1.84, -17.18, 37.48], [-5.34, -3.2, 37.14], [-6.26, -17.18, 37.12], [-1.72, -3.31, 36.91], [-0.51, -15.1, 36.84], [-3.93, -18.45, 36.61], [-4.89, -14.98, 35.65], [-1.06, -18.4, 35.48], [-7.1, -1.88, 35.35], [-2.54, -16.25, 35.14], [-3.48, -1.97, 35.16], [-6.97, -16.29, 34.79], [-5.31, -3.32, 34.65], [-3.83, -15.53, 34.51], [-0.21, -0.53, 34.51], [-1.7, -3.3, 34.28], [-3.37, -18.62, 34.21], [-7.13, -4.69, 33.91], [-6.17, -18.66, 33.94], [-3.43, -4.8, 33.64], [-4.72, -16.58, 33.67], [-1.28, -1.01, 33.38], [-0.36, -16.53, 32.52], [-4.17, -0.99, 32.31], [-5.3, -3.4, 32.16], [-2.78, -17.71, 31.87], [-1.64, -3.39, 31.85], [-5.61, -17.8, 31.53], [-7.1, -4.86, 31.48], [-1.45, -16.98, 31.35], [-4.99, -2.02, 31.34], [-3.52, -4.73, 31.0], [-1.75, -1.23, 31.01], [-5.31, -15.63, 30.83], [-6.38, -1.35, 30.9], [-1.72, -15.58, 30.58], [-0.59, -18.05, 30.52], [-3.86, -2.44, 30.25], [-4.99, -9.2, 48.63], [-0.98, -12.56, 48.39], [-7.16, -5.64, 48.3], [-2.51, -10.41, 48.01], [-3.52, -5.56, 48.02], [-7.08, -10.52, 47.77], [-5.32, -6.96, 47.7], [-3.88, -9.71, 47.54], [-0.14, -13.65, 47.54], [-1.75, -6.87, 47.25], [-3.21, -12.81, 47.27], [-7.2, -8.35, 46.93], [-6.06, -12.95, 46.99], [-3.53, -8.38, 46.65], [-4.73, -10.77, 46.62], [-1.22, -14.06, 46.34], [-0.29, -10.73, 45.44], [-4.1, -14.04, 45.16], [-5.38, -6.94, 45.14], [-2.68, -11.91, 44.89], [-1.71, -7.05, 44.88], [-5.45, -11.98, 44.59], [-7.13, -8.45, 44.47], [-1.37, -11.21, 44.3], [-4.99, -5.63, 44.26], [-3.52, -8.41, 44.1], [-1.85, -14.3, 43.99], [-5.35, -9.78, 43.66], [-6.28, -14.33, 43.66], [-1.72, -9.88, 43.44], [-0.51, -12.24, 43.37], [-3.93, -6.16, 43.14], [-4.89, -12.12, 42.17], [-1.05, -6.05, 41.94], [-7.1, -8.4, 41.87], [-2.56, -13.4, 41.66], [-3.48, -8.51, 41.64], [-6.98, -13.4, 41.3], [-5.32, -9.88, 41.2], [-3.83, -12.64, 41.04], [-0.2, -7.07, 41.0], [-1.69, -9.84, 40.84], [-3.35, -6.31, 40.75], [-7.11, -11.21, 40.4], [-6.2, -6.32, 40.39], [-3.47, -11.31, 40.17], [-4.68, -13.67, 40.11], [-1.26, -7.59, 39.87], [-0.3, -13.55, 38.91], [-4.15, -7.48, 38.68], [-5.35, -9.83, 38.6], [-2.63, -14.83, 38.39], [-1.71, -9.94, 38.38], [-5.47, -14.83, 38.03], [-7.13, -11.31, 37.94], [-1.36, -14.07, 37.78], [-4.99, -8.5, 37.74], [-3.5, -11.27, 37.58], [-1.84, -7.74, 37.48], [-5.34, -12.64, 37.14], [-6.26, -7.75, 37.12], [-1.72, -12.74, 36.91], [-0.51, -5.66, 36.84], [-3.93, -9.02, 36.61], [-4.89, -5.55, 35.65], [-1.05, -8.97, 35.44], [-7.11, -11.32, 35.32], [-2.53, -6.82, 35.16], [-3.48, -11.4, 35.14], [-6.97, -6.87, 34.78], [-5.31, -12.75, 34.63], [-3.82, -6.11, 34.53], [-0.2, -9.97, 34.48], [-1.71, -12.72, 34.23], [-3.36, -9.2, 34.18], [-7.13, -14.11, 33.88], [-6.15, -9.24, 33.92], [-3.44, -14.24, 33.61], [-4.71, -7.15, 33.66], [-1.26, -10.43, 33.32], [-0.36, -7.11, 32.5], [-4.12, -10.44, 32.29], [-5.31, -12.83, 32.13], [-2.77, -8.28, 31.81], [-1.63, -12.82, 31.8], [-5.6, -8.36, 31.5], [-7.09, -14.3, 31.45], [-1.44, -7.53, 31.31], [-4.95, -11.45, 31.32], [-3.53, -14.19, 30.91], [-1.73, -10.66, 30.93], [-5.31, -6.17, 30.83], [-6.31, -10.74, 30.85], [-1.71, -6.11, 30.57], [-0.57, -8.58, 30.46], [-3.83, -11.91, 30.24]], "relaxed_positions_A": [[-3.63, -14.68, 7.37], [-5.45, -15.73, 8.81], [-5.45, -13.63, 10.24], [-3.63, -14.67, 13.25], [-5.44, -15.72, 14.69], [-5.44, -13.62, 16.13], [-3.63, -14.67, 19.14], [-5.44, -15.72, 20.57], [-5.44, -13.62, 22.01], [-3.63, -14.68, 25.05], [-5.46, -15.72, 26.47], [-5.47, -13.61, 27.9], [-0.0, -14.68, 7.37], [-1.82, -15.73, 8.81], [-1.82, -13.63, 10.24], [0.0, -14.67, 13.25], [-1.81, -15.72, 14.69], [-1.81, -13.62, 16.13], [0.0, -14.67, 19.14], [-1.81, -15.72, 20.57], [-1.81, -13.62, 22.01], [-0.02, -14.68, 25.02], [-1.81, -15.74, 26.49], [-1.82, -13.6, 27.91], [-1.82, -11.53, 7.37], [-3.64, -12.59, 8.81], [-3.63, -10.49, 10.24], [-1.81, -11.53, 13.25], [-3.63, -12.57, 14.69], [-3.63, -10.48, 16.13], [-1.81, -11.53, 19.14], [-3.63, -12.57, 20.57], [-3.63, -10.48, 22.01], [-1.84, -11.57, 24.98], [-3.64, -12.57, 26.46], [-3.63, -10.43, 27.83], [-3.63, -8.39, 7.37], [-5.45, -9.44, 8.81], [-5.45, -7.34, 10.24], [-3.63, -8.38, 13.25], [-5.44, -9.43, 14.69], [-5.44, -7.33, 16.13], [-3.63, -8.38, 19.14], [-5.44, -9.43, 20.57], [-5.44, -7.33, 22.01], [-3.66, -8.39, 24.92], [-5.46, -9.43, 26.4], [-5.44, -7.35, 27.84], [-5.45, -11.53, 7.37], [-0.01, -12.59, 8.81], [-0.0, -10.49, 10.24], [-5.44, -11.53, 13.25], [0.0, -12.57, 14.69], [0.0, -10.48, 16.13], [-5.44, -11.53, 19.14], [0.0, -12.57, 20.57], [0.0, -10.48, 22.01], [-5.45, -11.55, 24.99], [-0.01, -12.57, 26.42], [-0.03, -10.46, 27.82], [-0.0, -8.39, 7.37], [-1.82, -9.44, 8.81], [-1.82, -7.34, 10.24], [0.0, -8.38, 13.25], [-1.81, -9.43, 14.69], [-1.81, -7.33, 16.13], [0.0, -8.38, 19.14], [-1.81, -9.43, 20.57], [-1.81, -7.33, 22.01], [-7.26, -8.37, 24.94], [-1.83, -9.43, 26.34], [-1.84, -7.36, 27.8], [-1.82, -5.25, 7.37], [-3.64, -6.3, 8.81], [-3.63, -4.2, 10.24], [-1.81, -5.24, 13.25], [-3.63, -6.29, 14.69], [-3.63, -4.19, 16.13], [-1.81, -5.24, 19.14], [-3.63, -6.29, 20.57], [-3.63, -4.19, 22.01], [-1.8, -5.24, 24.97], [-3.64, -6.32, 26.36], [-3.63, -4.25, 27.85], [-3.63, -2.1, 7.37], [-5.45, -3.16, 8.81], [-5.45, -1.06, 10.24], [-3.63, -2.1, 13.25], [-5.44, -3.14, 14.69], [-5.44, -1.05, 16.13], [-3.63, -2.1, 19.14], [-5.44, -3.14, 20.57], [-5.44, -1.05, 22.01], [-3.63, -2.11, 25.02], [-5.45, -3.14, 26.46], [-5.45, -1.05, 27.88], [-5.45, -5.25, 7.37], [-0.01, -6.3, 8.81], [-0.0, -4.2, 10.24], [-5.44, -5.24, 13.25], [0.0, -6.29, 14.69], [0.0, -4.19, 16.13], [-5.44, -5.24, 19.14], [0.0, -6.29, 20.57], [0.0, -4.19, 22.01], [-5.47, -5.22, 24.99], [-0.01, -6.31, 26.43], [-0.01, -4.21, 27.91], [-0.0, -2.1, 7.37], [-1.82, -3.16, 8.81], [-1.82, -1.06, 10.24], [0.0, -2.1, 13.25], [-1.81, -3.14, 14.69], [-1.81, -1.05, 16.13], [0.0, -2.1, 19.14], [-1.81, -3.14, 20.57], [-1.81, -1.05, 22.01], [-0.0, -2.1, 25.02], [-1.82, -3.17, 26.42], [-1.82, -1.07, 27.88], [-1.82, -17.82, 7.37], [-3.64, -0.01, 8.81], [-3.63, -16.77, 10.24], [-1.81, -17.81, 13.25], [-3.63, 0.0, 14.69], [-3.63, -16.77, 16.13], [-1.81, -17.81, 19.14], [-3.63, 0.0, 20.57], [-3.63, -16.77, 22.01], [-1.82, -17.82, 25.03], [-3.65, -18.86, 26.45], [-3.64, -16.78, 27.92], [-5.45, -17.82, 7.37], [-0.01, -0.01, 8.81], [-0.0, -16.77, 10.24], [-5.44, -17.81, 13.25], [0.0, 0.0, 14.69], [0.0, -16.77, 16.13], [-5.44, -17.81, 19.14], [0.0, 0.0, 20.57], [0.0, -16.77, 22.01], [-5.44, -17.81, 25.01], [-7.24, -18.85, 26.45], [-7.26, -16.77, 27.89], [-4.99, -18.63, 48.71], [-0.98, -3.13, 48.47], [-7.16, -15.07, 48.38], [-2.51, -0.98, 48.09], [-3.53, -14.99, 48.1], [-7.08, -1.09, 47.85], [-5.32, -16.39, 47.78], [-3.88, -0.28, 47.62], [-0.14, -4.22, 47.62], [-1.75, -16.31, 47.34], [-3.22, -3.38, 47.36], [-7.2, -17.78, 47.01], [-6.06, -3.52, 47.07], [-3.54, -17.81, 46.73], [-4.73, -1.34, 46.7], [-1.22, -4.63, 46.42], [-0.3, -1.3, 45.52], [-4.1, -4.61, 45.24], [-5.39, -16.37, 45.23], [-2.69, -2.48, 44.97], [-1.71, -16.48, 44.96], [-5.45, -2.55, 44.68], [-7.13, -17.88, 44.56], [-1.37, -1.78, 44.38], [-4.99, -15.06, 44.35], [-3.52, -17.84, 44.19], [-1.85, -4.87, 44.07], [-5.35, -0.35, 43.75], [-6.28, -4.9, 43.74], [-1.72, -0.45, 43.53], [-0.51, -2.81, 43.46], [-3.93, -15.59, 43.22], [-4.89, -2.69, 42.26], [-1.05, -15.48, 42.03], [-7.1, -17.84, 41.95], [-2.57, -3.97, 41.74], [-3.48, -17.94, 41.73], [-6.98, -3.97, 41.38], [-5.33, -0.45, 41.29], [-3.83, -3.21, 41.13], [-0.2, -16.5, 41.09], [-1.69, -0.41, 40.93], [-3.35, -15.75, 40.83], [-7.11, -1.78, 40.49], [-6.2, -15.75, 40.47], [-3.48, -1.88, 40.26], [-4.68, -4.24, 40.19], [-1.26, -17.02, 39.96], [-0.3, -4.12, 39.0], [-4.15, -16.91, 38.76], [-5.35, -0.4, 38.69], [-2.63, -5.4, 38.48], [-1.72, -0.5, 38.47], [-5.47, -5.4, 38.12], [-7.13, -1.88, 38.03], [-1.36, -4.64, 37.86], [-4.99, -17.93, 37.82], [-3.5, -1.84, 37.66], [-1.84, -17.18, 37.57], [-5.35, -3.21, 37.22], [-6.26, -17.18, 37.21], [-1.72, -3.31, 37.0], [-0.51, -15.1, 36.93], [-3.93, -18.45, 36.69], [-4.89, -14.98, 35.73], [-1.05, -18.38, 35.52], [-7.1, -1.88, 35.41], [-2.53, -16.27, 35.2], [-3.49, -1.95, 35.21], [-6.97, -16.3, 34.89], [-5.31, -3.33, 34.76], [-3.83, -15.53, 34.61], [-0.19, -0.53, 34.58], [-1.69, -3.28, 34.4], [-3.36, -18.61, 34.29], [-7.13, -4.69, 33.98], [-6.15, -18.67, 33.99], [-3.43, -4.79, 33.72], [-4.73, -16.56, 33.72], [-1.28, -1.0, 33.44], [-0.36, -16.53, 32.55], [-4.14, -0.94, 32.28], [-5.3, -3.36, 32.25], [-2.79, -17.65, 31.87], [-1.63, -3.38, 31.93], [-5.62, -17.78, 31.61], [-7.09, -4.85, 31.6], [-1.44, -16.95, 31.35], [-4.97, -2.01, 31.37], [-3.51, -4.76, 31.17], [-1.77, -1.21, 31.1], [-5.32, -15.61, 30.85], [-6.36, -1.35, 30.88], [-1.67, -15.55, 30.56], [-0.59, -18.04, 30.51], [-3.86, -2.5, 30.28], [-4.99, -9.2, 48.71], [-0.98, -12.56, 48.47], [-7.16, -5.64, 48.38], [-2.51, -10.41, 48.09], [-3.53, -5.56, 48.1], [-7.08, -10.52, 47.85], [-5.32, -6.96, 47.78], [-3.88, -9.71, 47.62], [-0.14, -13.65, 47.62], [-1.75, -6.88, 47.34], [-3.22, -12.81, 47.36], [-7.2, -8.35, 47.01], [-6.06, -12.95, 47.07], [-3.54, -8.38, 46.73], [-4.73, -10.77, 46.7], [-1.22, -14.06, 46.42], [-0.3, -10.73, 45.52], [-4.1, -14.04, 45.24], [-5.39, -6.94, 45.23], [-2.69, -11.91, 44.97], [-1.71, -7.05, 44.96], [-5.45, -11.98, 44.68], [-7.13, -8.45, 44.56], [-1.37, -11.22, 44.38], [-4.99, -5.63, 44.35], [-3.52, -8.41, 44.19], [-1.85, -14.3, 44.07], [-5.35, -9.78, 43.75], [-6.28, -14.33, 43.74], [-1.72, -9.88, 43.53], [-0.51, -12.24, 43.46], [-3.93, -6.16, 43.22], [-4.89, -12.12, 42.26], [-1.05, -6.05, 42.03], [-7.1, -8.41, 41.95], [-2.57, -13.4, 41.74], [-3.48, -8.51, 41.73], [-6.98, -13.4, 41.38], [-5.33, -9.88, 41.29], [-3.83, -12.64, 41.13], [-0.2, -7.07, 41.09], [-1.69, -9.84, 40.93], [-3.35, -6.32, 40.83], [-7.11, -11.21, 40.49], [-6.2, -6.32, 40.47], [-3.48, -11.31, 40.26], [-4.68, -13.67, 40.19], [-1.26, -7.59, 39.96], [-0.3, -13.55, 39.0], [-4.15, -7.48, 38.76], [-5.35, -9.83, 38.69], [-2.63, -14.83, 38.48], [-1.72, -9.94, 38.47], [-5.47, -14.83, 38.12], [-7.13, -11.31, 38.03], [-1.36, -14.07, 37.86], [-4.99, -8.5, 37.82], [-3.5, -11.27, 37.66], [-1.84, -7.75, 37.57], [-5.35, -12.64, 37.22], [-6.26, -7.75, 37.21], [-1.72, -12.74, 37.0], [-0.51, -5.67, 36.93], [-3.93, -9.02, 36.69], [-4.89, -5.55, 35.73], [-1.04, -8.95, 35.5], [-7.11, -11.31, 35.4], [-2.53, -6.84, 35.2], [-3.49, -11.38, 35.2], [-6.96, -6.87, 34.88], [-5.31, -12.76, 34.76], [-3.82, -6.1, 34.61], [-0.19, -9.96, 34.55], [-1.69, -12.71, 34.39], [-3.36, -9.18, 34.27], [-7.14, -14.11, 33.97], [-6.13, -9.26, 33.97], [-3.43, -14.23, 33.71], [-4.72, -7.13, 33.72], [-1.27, -10.43, 33.4], [-0.35, -7.1, 32.53], [-4.1, -10.39, 32.24], [-5.31, -12.79, 32.24], [-2.78, -8.22, 31.85], [-1.62, -12.81, 31.91], [-5.6, -8.35, 31.59], [-7.09, -14.29, 31.6], [-1.43, -7.51, 31.33], [-4.95, -11.46, 31.35], [-3.51, -14.22, 31.16], [-1.75, -10.65, 31.07], [-5.31, -6.16, 30.85], [-6.31, -10.77, 30.85], [-1.68, -6.09, 30.57], [-0.58, -8.59, 30.47], [-3.85, -12.0, 30.27]], "largest_force_eV_per_A": 0.047}, "run_times": ["structure search with the learned potential PET-MAD and D3 (336 atoms): 824 s on 16 vCPUs (AMD EPYC).", "r²SCAN+rVV10 potentials and edges of a bulk crystal in our DFT code, 2 runs (3 to 32 atoms): 5 to 19 s each on 16 vCPUs (AMD EPYC, Intel Xeon).", "HSE06 band edges of a bulk crystal in our DFT code (3 atoms): 8 s on 16 vCPUs (AMD EPYC).", "HSE06 band edges of a bulk crystal in our DFT code (32 atoms): 12 s on 60 vCPUs (AMD EPYC).", "r²SCAN+rVV10 relaxation of a slab in our DFT code, 4 runs (144 to 336 atoms): 47 to 4,100 s each on 16 vCPUs (AMD EPYC, Intel Xeon).", "r²SCAN+rVV10 single point of a slab in our DFT code (336 atoms): 1,262 s on 60 vCPUs (AMD EPYC).", "r²SCAN+rVV10 single point of a slab in our DFT code, 2 runs (144 to 192 atoms): 73 to 273 s each on 16 vCPUs (AMD EPYC)."]}